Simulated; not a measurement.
{"series": "Adsorption of the compounds MCl4 on α-cristobalite SiO₂(101) with 4.9 Si–CH₃ per nm²", "what_changes": "the central atom M", "about": "These values are gathered from the members' own records, and the series may have further members that aren't given here. A pair of members is compared in the methods that have both. The methods disagree on it if two put it in opposite orders, each by more than any stated margin, and it's otherwise too close to tell if one is within that margin. Signs are counted likewise. A percentage is null where the mean size is within the margin. Agreement between methods doesn't show that they're right.", "quantities": [{"quantity": "adsorption energy, in eV", "methods_and_checks": ["Plane-wave PAW DFT, with one adsorbate in a periodic slab's cell. A learned potential proposed the poses, r²SCAN+rVV10 relaxed the best, and the other functionals took its lowest structure, which they relaxed again on metals and left as it was elsewhere, so another form may be lower in them. Each value is for the lowest structure found in which the adsorbate stays whole, counted from the clean slab and the free adsorbate, and is negative for binding. A member that reacted in every start, or in effect in its lowest structure, is missing. Reactions weren't searched for and no barrier was calculated, so a member with no remark on a lower product may be only metastable too. Members can also differ in their cell, as each one's coverage shows, and unlike surfaces in their slab's thickness and in how fully they're ended."], "members": [{"member": "SiCl4", "note": "0.6 per nm²; no bond to the surface; its class is unchecked against measurements", "r²SCAN+rVV10": -0.29, "rev-vdW-DF2": -0.25, "RPBE-D3": -0.31, "HSE06-D3": -0.37, "ωB97M-V": -0.35}, {"member": "ZrCl4", "note": "0.6 per nm²; no bond to the surface; its class is unchecked against measurements", "r²SCAN+rVV10": -0.32, "rev-vdW-DF2": -0.29, "RPBE-D3": -0.37, "HSE06-D3": -0.45, "ωB97M-V": -0.36}, {"member": "HfCl4", "note": "0.6 per nm²; no bond to the surface; its class is unchecked against measurements", "r²SCAN+rVV10": -0.32, "rev-vdW-DF2": -0.28, "RPBE-D3": -0.36, "HSE06-D3": -0.44, "ωB97M-V": -0.36}], "agreement": {"margin": 0.05, "all methods": {"on_each_member's_sign": {"agree": 3, "disagree": 0}, "on_each_pair's_order": {"agree": 0, "disagree": 0, "too_close_to_tell": 3}}, "rev-vdW-DF2 against r²SCAN+rVV10": {"on_each_member's_sign": {"agree": 3, "disagree": 0}, "on_each_pair's_order": {"agree": 0, "disagree": 0, "too_close_to_tell": 3}, "mean_difference": 0.0367, "mean_absolute_difference_as_percent_of_the_mean_size": 11.8, "mean_absolute_difference_in_changes_between_members_as_percent_of_their_mean_size": null}, "RPBE-D3 against r²SCAN+rVV10": {"on_each_member's_sign": {"agree": 3, "disagree": 0}, "on_each_pair's_order": {"agree": 0, "disagree": 0, "too_close_to_tell": 3}, "mean_difference": -0.0367, "mean_absolute_difference_as_percent_of_the_mean_size": 11.8, "mean_absolute_difference_in_changes_between_members_as_percent_of_their_mean_size": null}, "HSE06-D3 against r²SCAN+rVV10": {"on_each_member's_sign": {"agree": 3, "disagree": 0}, "on_each_pair's_order": {"agree": 0, "disagree": 0, "too_close_to_tell": 3}, "mean_difference": -0.11, "mean_absolute_difference_as_percent_of_the_mean_size": 35.5, "mean_absolute_difference_in_changes_between_members_as_percent_of_their_mean_size": null}, "ωB97M-V against r²SCAN+rVV10": {"on_each_member's_sign": {"agree": 3, "disagree": 0}, "on_each_pair's_order": {"agree": 0, "disagree": 0, "too_close_to_tell": 3}, "mean_difference": -0.0467, "mean_absolute_difference_as_percent_of_the_mean_size": 15.1, "mean_absolute_difference_in_changes_between_members_as_percent_of_their_mean_size": null}}}]}